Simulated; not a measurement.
{"formula": "TiAg9", "space_group": "C2/m", "property": "Bader charges", "method": {"name": "r²SCAN, with Bader's analysis of the density", "program": "our DFT code", "known_error": "In our tests on over 100 crystals, our DFT code's and VASP's mean charges of an element differed by 0.01 e in the median, and by about 0.3 e at most, in perchlorates, where our DFT code's match a calculation with all the electrons."}, "notes": ["Sites are numbered by element in the order of the structure's list, and are given only where an element's atoms differ by 0.05 e or more.", "A Bader charge is not an oxidation state: in a salt it's usually smaller, and in an alloy it also counts how the atoms share the space.", "Our own script averages the atoms' charges, and gives any maximum of the density on a bond between two like atoms of a non-metal or metalloid to those atoms.", "Electrons between the atoms, as in an electride, count as an atom's unless the density has a maximum there.", "The remaining notes are on the crystal's structure and ground state.", "r²SCAN can give a metal moments that are too large, or that the real one lacks, and can choose the wrong order."], "caution": "The crystal's structure or ground state is in some doubt; see the notes after the results.", "values": {"mean_charges_e": {"Ti": 1.36, "Ag": -0.15}, "charges_of_unlike_sites_e": {"Ag1": 0.01, "Ag2": -0.1, "Ag3": -0.01, "Ag4": -0.34, "Ag5": -0.23}, "mean_basin_volumes_Å3": {"Ti": 11.6, "Ag": 17.8}}, "structure": {"cell": {"a": 9.136, "b": 4.058, "c": 9.286, "beta": 90.67}, "sites": [["Ti", "2a", 0, 0, 0], ["Ag", "2d", 0, 0.5, 0.5], ["Ag", "4i", 0.1007, 0, 0.2996], ["Ag", "4i", 0.2001, 0, 0.6006], ["Ag", "4i", 0.2995, 0, 0.9028], ["Ag", "4i", 0.4031, 0, 0.1991]], "relaxed_in": "r²SCAN", "starting_structure": "a guess, made by putting other elements into a structure that a learned potential had relaxed, and scaling its cell"}, "ground_state": {"method": "r²SCAN", "program": "our DFT code", "energy_above_hull_meV_per_atom": 56, "magnetic_order": "antiferromagnetic"}, "notes_on_the_results": {"notes": ["The remaining notes are on the crystal's structure and ground state.", "A non-collinear magnetic order, of which none was calculated, is likely to be lower."]}, "run_times": {"this_property": ["Our DFT code, r²SCAN single point with Bader charges (20 atoms, 288 k-points, spin-polarised): 3.6 min on 16 vCPUs (AMD EPYC)."]}}